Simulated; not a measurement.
{"material": "I-42m Cu₂CdSnTe₄(101) on P3₁21 GeO₂(10-10)", "family": "junctions of semiconductors and insulators", "design": {"substrate": "GeO2 P3_121", "film": "Cu2CdSnTe4", "fit": 1}, "method": "One abrupt interface between two stoichiometric slabs in vacuum, at 0 K, with the film strained to the substrate. Indices are on the axes of each space group's standard setting. Each crystal was relaxed beforehand in r²SCAN+rVV10 in VASP. The learned potential PET-MAD ranked its faces and endings, and with D3 chose the arrangement, and but for magnetic metals and some other magnets set the film's thinning and inner displacements and each slab's far face, which DFT holds as they are. r²SCAN+rVV10 in our DFT code (PAW, 480 eV, dipole correction) relaxed up to 6 Å on each side of the interface, and the same atoms of each slab alone, for up to three pairs of endings. The values are those of the pair whose joined cell has the lowest energy in that DFT, once their unlike far faces are allowed for. The joined cells have the same atoms, and what one far face costs more than another is taken from single points of the same method, on slabs as wide as one repeat of the ending, which have those far faces, as the potential relaxed them, under the same top. A pair whose interface has other shares of the elements can't be compared in that way. It is placed by its work of separation less the cost of its two cuts, which is the potential's with the bare slabs' gain in DFT taken off, against a pair that differs from it in nothing else, and where two do, against the one that puts it further forward. Band edges are those of the unstrained bulk crystals in HSE06, plus any spin–orbit shift, lined up by the atoms' potentials in each slab's middle, and followed to the interface along any field there. The spin–orbit shifts of Cu₂CdSnTe₄ are HSE06's own, on that build. They're how far the whole zone's edges move, against the mean potential, when the coupling is turned on. The spin–orbit shifts of GeO₂ are from r²SCAN in VASP.", "check_against_measurements": {"summary": "The valence offsets were compared with published measurements on 103 pairs, whatever face was measured, and the conduction offsets on 40, many of them derived from measured gaps. They were 0.91 and 0.93 eV off (root mean square). Half of the valence offsets were within 0.38 eV, but 19 missed by over 1 eV, and the worst by 3.9 eV. Sorted afterwards, those with a face that is said to be made neutral by a partly filled plane, or with a warning of a field, did no better than predicting no change, and those with a gap of over 6 eV were about 1.2 eV off. The work and the dipole are unchecked. About a fifth of the library was added after this comparison: most of its magnets, ordered alloys and semimetals, every crystal of over 24 atoms, and those with Pr, Nd or a noble gas.", "properties": {"valence offset": {"bar": "missed, with a mean error in a change of 0.92 eV, against a bar of 0.35 and 1.76 for predicting no change", "least_change_taken_as_resolved": "0.95 eV"}, "conduction offset": {"bar": "missed, with a mean error in a change of 0.70 eV, against a bar of 0.35 and 1.42 for predicting no change", "least_change_taken_as_resolved": "0.95 eV"}}}, "known_limit": "Our DFT code often warns that a k-mesh, which is shifted off Γ, lacks the crystal's symmetry. For 107 bulk crystals with that warning, the HSE06 gaps were within 0.1 eV of VASP's. Its effect on the slabs is untested.", "warnings": ["Nothing tests how far the two crystals would react in time, or whether this interface could be grown. Other faces, endings or oxygen contents can give very different values."], "caution": "Some of these results are doubtful; see the notes after them.", "substrate": {"formula": "GeO2", "space_group": "P3_121", "lattice_lengths_A": [4.927, 4.927, 5.651], "face": "(10-10)", "cells_in_the_ending": 1, "outer_planes_before_relaxing": "O, Ge at 0.4 Å, O at 0.7 Å, O at 1.7 Å", "on_the_relaxed_bare_face": "each element's outermost atom lies at a depth of 0.0 Å for O and 0.9 Å for Ge", "hse06_gap_eV": 5.43, "r2scan_rvv10_gap_without_spin_orbit_coupling_eV": 4.14, "spin_orbit_coupling_included": true, "bare_ionisation_energy_eV": 9.7, "bare_electron_affinity_eV": 4.27}, "film": {"formula": "Cu2CdSnTe4", "space_group": "I-42m", "lattice_lengths_A": [6.214, 6.214, 12.35], "face": "(101)", "cells_in_the_ending": 1, "outer_planes_before_relaxing": "Te, Sn at 0.6 Å, Te at 1.2 Å, Cu at 2.0 Å", "on_the_relaxed_bare_face": "each element's outermost atom lies at a depth of 0.0 Å for Te, 0.9 Å for Sn, 1.8 Å for Cu and 3.2 Å for Cd", "note": "The lattice lengths are the unstrained crystal's, and the bare levels the strained film's.", "hse06_gap_eV": 0.45, "r2scan_rvv10_gap_without_spin_orbit_coupling_eV": 0.17, "spin_orbit_coupling_included": true, "bare_ionisation_energy_eV": 4.98, "bare_electron_affinity_eV": 4.53}, "fit": "2 cells of Cu₂CdSnTe₄(101) on 3 of GeO₂(10-10), in 83.5 Å² and 199 atoms; the film is strained by −0.3% and −2.5% in the plane and +1.4% along its normal", "values": {"valence_offset_eV": 4.92, "conduction_offset_eV": -0.07, "work_of_separation_J_per_m2": 0.48, "shortest_distance_across_A": 2.0, "interface_dipole_eV": 0.2, "alignment": "between types I and II, as the two conduction edges are nearly level"}, "standard_errors": {"valence_offset_eV": 0.2, "conduction_offset_eV": 0.2, "interface_dipole_eV": 0.2}, "definitions": {"valence_offset_eV": "The film's valence edge less the substrate's.", "conduction_offset_eV": "The film's conduction edge less the substrate's.", "work_of_separation_J_per_m2": "The energy to part the interface into two relaxed slabs, with the film still strained.", "shortest_distance_across_A": "The shortest distance between an atom of the substrate and one of the film.", "interface_dipole_eV": "How far joining raises the film's levels against the substrate's, from where a common vacuum level puts them.", "standard_errors": "Rough allowances for tied endings, a field in a slab, charge in r²SCAN's bands or a semimetal's gap on the k-mesh. They aren't statistical, and leave out the method's own error."}, "search": ["the learned potential PET-MAD, with D3's dispersion, relaxed 64 placings of 4 pairs of endings, and has a work of separation of 0.49 J/m² for this one", "GeO₂ ends, before relaxing and in one cell of its face, in O, Ge at 0.4 Å, O at 0.7 Å, O at 1.7 Å", "Cu₂CdSnTe₄ ends, before relaxing and in one cell of its face, in Te, Sn at 0.6 Å, Te at 1.2 Å, Cu at 2.0 Å"], "other_endings": null, "bonding": "shortest distance across 2.00 Å (Sn–O, the film's atom first); contacts within 1.17 times their covalent radii and 0.7 Å of both atoms' shortest: Sn–O 3.6 per nm² at 2.00–2.10 Å, Te–Ge 2.4 per nm² at 2.57 Å", "structure": {"cell_A": [[4.927, 5.651, 0.0], [-9.855, 5.651, 0.0], [0.0, 0.0, 57.6]], "symbols": "O O Ge Ge O O O Ge O O O Ge Ge O O O Ge O O O Ge Ge O O O Ge O O O Ge Ge O O O Ge O O O Ge Ge O O O Ge O O O Ge Ge O O O Ge O O O Ge Ge O O O Ge O O O Ge Ge O O O Ge O O O Ge Ge O O O Ge O O O Ge Ge O O O Ge O O O Ge Ge O O O Ge O O O Ge Ge O O O Ge O O O Ge Ge O O O Ge O O O Ge Ge O O O Ge O O O Ge Ge O O O Ge O Cu Te Cd Te Cu Te Sn Te Cu Te Cd Te Cu Te Sn Te Cu Te Cd Te Cu Te Sn Te Cu Te Cd Te Cu Te Sn Te Cu Te Cd Te Cu Te Sn Te Cu Te Cd Te Cu Te Sn Te Cu Te Cd Te Cu Te Sn Te Cu Te Cd Te Cu Te Sn Te", "substrate_atoms": 135, "positions_from_the_learned_potential_A": [[-3.64, 7.41, 7.16], [-3.05, 10.09, 7.56], [-6.49, 4.08, 8.3], [-3.81, 6.03, 8.04], [-5.45, 5.41, 8.41], [-1.14, 8.24, 8.99], [-3.1, 6.11, 9.72], [-2.22, 7.51, 10.21], [-3.2, 8.92, 10.58], [-1.17, 7.03, 11.52], [-5.48, 4.26, 11.88], [-3.83, 9.42, 12.13], [-1.36, 5.65, 12.58], [-7.95, 5.16, 12.81], [-3.63, 8.02, 13.16], [-0.74, 6.14, 14.13], [-4.66, 7.53, 14.48], [-5.66, 3.28, 14.83], [-3.63, 7.05, 15.8], [-3.02, 9.91, 16.15], [-6.29, 3.77, 16.39], [-3.83, 5.65, 16.84], [-5.49, 5.16, 17.08], [-1.17, 8.02, 17.43], [-3.2, 6.14, 18.4], [-2.2, 7.53, 18.75], [-3.2, 8.93, 19.1], [-1.17, 7.05, 20.07], [-5.49, 4.26, 20.42], [-3.83, 9.42, 20.65], [-1.36, 5.65, 21.11], [-7.95, 5.16, 21.34], [-3.63, 8.02, 21.7], [-0.75, 6.16, 22.68], [-4.65, 7.49, 22.98], [-5.45, 3.22, 23.67], [-3.53, 6.91, 24.21], [-2.96, 9.82, 24.58], [-6.31, 3.67, 25.09], [-3.69, 5.62, 25.35], [-5.44, 5.2, 25.75], [-1.35, 8.16, 26.38], [-3.43, 6.23, 26.94], [-2.48, 7.57, 27.63], [-3.55, 8.82, 28.12], [1.28, 1.76, 7.16], [1.88, 4.44, 7.56], [3.36, 4.08, 8.3], [-8.73, 6.03, 8.04], [4.4, 5.41, 8.41], [-6.06, 8.24, 8.99], [-8.03, 6.11, 9.72], [-7.14, 7.51, 10.21], [1.73, 3.27, 10.58], [-6.1, 7.03, 11.52], [-5.48, 9.92, 11.88], [1.1, 3.77, 12.13], [-6.29, 5.65, 12.58], [1.91, 5.16, 12.81], [1.3, 2.37, 13.16], [-5.66, 6.14, 14.13], [0.26, 1.88, 14.48], [-5.66, 8.93, 14.83], [-8.56, 7.05, 15.8], [1.91, 4.26, 16.15], [-6.29, 9.42, 16.39], [-8.75, 5.65, 16.84], [4.37, 5.16, 17.08], [-6.1, 8.02, 17.43], [-8.13, 6.14, 18.4], [-7.13, 7.53, 18.75], [1.73, 3.28, 19.1], [-6.1, 7.05, 20.07], [-5.49, 9.91, 20.42], [1.1, 3.77, 20.65], [-6.29, 5.65, 21.11], [1.91, 5.16, 21.34], [1.3, 2.37, 21.7], [-5.67, 6.11, 22.69], [0.26, 1.87, 22.99], [-5.61, 8.91, 23.33], [-8.51, 6.98, 24.26], [1.96, 4.09, 24.85], [-6.21, 9.34, 24.9], [-8.69, 5.58, 25.25], [-5.39, 10.72, 25.62], [-5.82, 7.93, 25.84], [-7.84, 5.97, 26.73], [-6.24, 6.61, 26.87], [-5.87, 7.04, 28.48], [1.28, 7.41, 7.16], [-3.05, 4.44, 7.56], [-1.57, 4.08, 8.3], [1.12, 6.03, 8.04], [-0.53, 5.41, 8.41], [-1.14, 2.59, 8.99], [1.83, 6.11, 9.72], [-2.22, 1.86, 10.21], [-3.2, 3.27, 10.58], [-1.17, 1.38, 11.52], [-0.55, 4.26, 11.88], [-3.83, 3.77, 12.13], [3.56, 5.65, 12.58], [-3.02, 5.16, 12.81], [-3.63, 2.37, 13.16], [-0.74, 0.49, 14.13], [0.26, 7.53, 14.48], [-0.74, 3.28, 14.83], [1.3, 7.05, 15.8], [-3.02, 4.26, 16.15], [-1.36, 3.77, 16.39], [1.1, 5.65, 16.84], [-0.56, 5.16, 17.08], [-1.17, 2.37, 17.43], [1.73, 6.14, 18.4], [-2.2, 1.88, 18.75], [-3.2, 3.28, 19.1], [-1.17, 1.4, 20.07], [-0.56, 4.26, 20.42], [-3.83, 3.77, 20.65], [3.56, 5.65, 21.11], [-3.02, 5.16, 21.34], [-3.63, 2.37, 21.7], [-0.75, 0.48, 22.68], [0.35, 7.46, 23.05], [-0.71, 3.24, 23.5], [1.4, 6.9, 24.33], [-2.94, 4.11, 24.98], [-1.24, 3.65, 25.1], [1.21, 5.57, 25.45], [-0.46, 5.11, 25.7], [-1.0, 2.26, 26.13], [1.9, 6.0, 26.98], [-1.85, 1.56, 27.53], [-2.84, 2.84, 28.18], [-4.15, 6.91, 49.54], [-3.58, 9.08, 50.44], [0.98, 2.79, 48.82], [3.12, 4.67, 48.53], [-4.25, 9.64, 48.02], [-8.31, 6.31, 47.07], [-5.62, 5.9, 46.43], [-4.23, 8.23, 45.86], [0.57, 1.94, 45.05], [-5.78, 4.14, 44.25], [-5.56, 9.26, 43.61], [-9.14, 6.02, 43.04], [-6.81, 5.34, 42.23], [-5.75, 7.52, 41.41], [-3.09, 7.02, 40.81], [-1.74, 9.39, 40.24], [-6.8, 8.74, 39.42], [4.1, 5.28, 38.62], [-8.0, 4.76, 37.98], [-6.65, 7.16, 37.4], [-4.33, 6.48, 36.6], [-3.26, 8.66, 35.78], [1.86, 2.51, 35.17], [3.22, 4.88, 34.61], [-4.32, 9.86, 33.75], [-8.15, 6.4, 33.0], [-5.44, 5.97, 32.31], [-3.99, 8.32, 31.71], [0.54, 1.98, 31.07], [-5.62, 4.28, 30.09], [-5.29, 8.88, 29.25], [-0.03, 0.51, 29.04], [-1.69, 1.26, 49.54], [-1.12, 3.42, 50.44], [-1.49, 8.44, 48.82], [-4.27, 4.67, 48.53], [-1.78, 3.99, 48.02], [-0.92, 6.31, 47.07], [1.77, 5.9, 46.43], [-1.77, 2.58, 45.86], [-1.9, 7.6, 45.05], [1.61, 4.14, 44.25], [-3.1, 3.61, 43.61], [-1.75, 6.02, 43.04], [0.58, 5.34, 42.23], [1.64, 7.52, 41.41], [-0.63, 1.37, 40.81], [0.73, 3.74, 40.24], [-4.34, 3.09, 39.42], [-3.29, 5.28, 38.62], [-0.61, 4.76, 37.98], [0.74, 7.16, 37.4], [3.07, 6.48, 36.6], [-0.8, 3.01, 35.78], [-0.6, 8.16, 35.17], [-4.18, 4.88, 34.61], [-1.84, 4.29, 33.84], [-0.62, 6.38, 33.07], [2.04, 5.69, 32.11], [-1.76, 2.69, 31.89], [-1.54, 7.78, 31.16], [1.81, 3.87, 30.01], [-2.91, 4.04, 29.75], [-1.04, 6.15, 29.23]], "relaxed_positions_A": [[-3.64, 7.41, 7.16], [-3.05, 10.09, 7.56], [-6.49, 4.08, 8.3], [-3.81, 6.03, 8.04], [-5.45, 5.41, 8.41], [-1.14, 8.24, 8.99], [-3.1, 6.11, 9.72], [-2.22, 7.51, 10.21], [-3.2, 8.92, 10.58], [-1.17, 7.03, 11.52], [-5.48, 4.26, 11.88], [-3.83, 9.42, 12.13], [-1.36, 5.65, 12.58], [-7.95, 5.16, 12.81], [-3.63, 8.02, 13.16], [-0.74, 6.14, 14.13], [-4.66, 7.53, 14.48], [-5.66, 3.28, 14.83], [-3.63, 7.05, 15.8], [-3.02, 9.91, 16.15], [-6.29, 3.77, 16.39], [-3.83, 5.65, 16.84], [-5.49, 5.16, 17.08], [-1.17, 8.02, 17.43], [-3.2, 6.14, 18.4], [-2.2, 7.53, 18.75], [-3.2, 8.93, 19.1], [-1.17, 7.05, 20.07], [-5.49, 4.26, 20.42], [-3.83, 9.42, 20.65], [-1.36, 5.65, 21.11], [-7.95, 5.16, 21.34], [-3.63, 8.02, 21.7], [-0.73, 6.15, 22.66], [-4.64, 7.49, 23.0], [-5.46, 3.21, 23.64], [-3.5, 6.88, 24.18], [-2.96, 9.82, 24.54], [-6.32, 3.65, 25.08], [-3.69, 5.61, 25.35], [-5.44, 5.17, 25.71], [-1.37, 8.12, 26.34], [-3.49, 6.25, 26.93], [-2.51, 7.58, 27.63], [-3.6, 8.86, 28.02], [1.28, 1.76, 7.16], [1.88, 4.44, 7.56], [3.36, 4.08, 8.3], [-8.73, 6.03, 8.04], [4.4, 5.41, 8.41], [-6.06, 8.24, 8.99], [-8.03, 6.11, 9.72], [-7.14, 7.51, 10.21], [1.73, 3.27, 10.58], [-6.1, 7.03, 11.52], [-5.48, 9.92, 11.88], [1.1, 3.77, 12.13], [-6.29, 5.65, 12.58], [1.91, 5.16, 12.81], [1.3, 2.37, 13.16], [-5.66, 6.14, 14.13], [0.26, 1.88, 14.48], [-5.66, 8.93, 14.83], [-8.56, 7.05, 15.8], [1.91, 4.26, 16.15], [-6.29, 9.42, 16.39], [-8.75, 5.65, 16.84], [4.37, 5.16, 17.08], [-6.1, 8.02, 17.43], [-8.13, 6.14, 18.4], [-7.13, 7.53, 18.75], [1.73, 3.28, 19.1], [-6.1, 7.05, 20.07], [-5.49, 9.91, 20.42], [1.1, 3.77, 20.65], [-6.29, 5.65, 21.11], [1.91, 5.16, 21.34], [1.3, 2.37, 21.7], [-5.67, 6.12, 22.67], [0.27, 1.87, 23.02], [-5.61, 8.92, 23.3], [-8.5, 6.96, 24.26], [1.96, 4.1, 24.83], [-6.22, 9.33, 24.89], [-8.68, 5.56, 25.26], [-5.39, 10.71, 25.59], [-5.82, 7.87, 25.74], [-7.81, 5.94, 26.72], [-6.21, 6.6, 26.87], [-5.89, 7.1, 28.46], [1.28, 7.41, 7.16], [-3.05, 4.44, 7.56], [-1.57, 4.08, 8.3], [1.12, 6.03, 8.04], [-0.53, 5.41, 8.41], [-1.14, 2.59, 8.99], [1.83, 6.11, 9.72], [-2.22, 1.86, 10.21], [-3.2, 3.27, 10.58], [-1.17, 1.38, 11.52], [-0.55, 4.26, 11.88], [-3.83, 3.77, 12.13], [3.56, 5.65, 12.58], [-3.02, 5.16, 12.81], [-3.63, 2.37, 13.16], [-0.74, 0.49, 14.13], [0.26, 7.53, 14.48], [-0.74, 3.28, 14.83], [1.3, 7.05, 15.8], [-3.02, 4.26, 16.15], [-1.36, 3.77, 16.39], [1.1, 5.65, 16.84], [-0.56, 5.16, 17.08], [-1.17, 2.37, 17.43], [1.73, 6.14, 18.4], [-2.2, 1.88, 18.75], [-3.2, 3.28, 19.1], [-1.17, 1.4, 20.07], [-0.56, 4.26, 20.42], [-3.83, 3.77, 20.65], [3.56, 5.65, 21.11], [-3.02, 5.16, 21.34], [-3.63, 2.37, 21.7], [-0.75, 0.49, 22.66], [0.36, 7.46, 23.06], [-0.71, 3.24, 23.48], [1.42, 6.89, 24.31], [-2.93, 4.12, 24.94], [-1.24, 3.65, 25.1], [1.23, 5.58, 25.46], [-0.45, 5.12, 25.67], [-0.98, 2.24, 26.09], [1.95, 6.01, 26.97], [-1.81, 1.57, 27.54], [-2.8, 2.89, 28.09], [-4.14, 6.94, 49.5], [-3.57, 9.11, 50.4], [0.98, 2.82, 48.78], [3.13, 4.71, 48.49], [-4.24, 9.67, 47.98], [-8.3, 6.34, 47.02], [-5.61, 5.93, 46.39], [-4.23, 8.26, 45.82], [0.57, 1.98, 45.01], [-5.77, 4.18, 44.21], [-5.56, 9.3, 43.57], [-9.13, 6.05, 42.99], [-6.81, 5.37, 42.19], [-5.74, 7.55, 41.37], [-3.08, 7.05, 40.77], [-1.73, 9.42, 40.2], [-6.79, 8.77, 39.37], [4.11, 5.32, 38.58], [-7.99, 4.79, 37.94], [-6.64, 7.19, 37.36], [-4.32, 6.51, 36.56], [-3.25, 8.69, 35.74], [1.87, 2.54, 35.13], [3.22, 4.91, 34.57], [-4.32, 9.88, 33.73], [-8.15, 6.43, 32.96], [-5.44, 5.98, 32.28], [-3.99, 8.35, 31.68], [0.55, 2.08, 31.09], [-5.64, 4.29, 30.03], [-5.28, 8.96, 29.24], [0.04, 0.58, 29.02], [-1.68, 1.29, 49.5], [-1.11, 3.46, 50.4], [-1.48, 8.47, 48.78], [-4.27, 4.71, 48.49], [-1.78, 4.02, 47.98], [-0.91, 6.34, 47.02], [1.78, 5.93, 46.39], [-1.76, 2.61, 45.82], [-1.89, 7.63, 45.01], [1.62, 4.18, 44.21], [-3.09, 3.65, 43.57], [-1.74, 6.05, 42.99], [0.58, 5.37, 42.19], [1.65, 7.55, 41.37], [-0.62, 1.4, 40.77], [0.74, 3.77, 40.2], [-4.33, 3.12, 39.37], [-3.28, 5.32, 38.58], [-0.6, 4.79, 37.94], [0.75, 7.19, 37.36], [3.07, 6.51, 36.56], [-0.79, 3.04, 35.74], [-0.6, 8.19, 35.13], [-4.17, 4.91, 34.57], [-1.85, 4.3, 33.8], [-0.63, 6.4, 33.03], [2.0, 5.66, 32.11], [-1.77, 2.67, 31.87], [-1.55, 7.78, 31.12], [1.81, 3.92, 29.93], [-2.92, 4.02, 29.74], [-1.07, 6.14, 29.2]], "largest_force_eV_per_A": 0.066}, "notes_on_the_results": {"warnings": ["Alone, the slab of GeO₂ has states deep in its gap, as a face that isn't fully reconstructed does. Its bare levels, the dipole and the work may therefore be far from a real surface's, and so may the line-up where the crystals hardly bond.", "In r²SCAN's narrower gaps the two crystals' bands overlap, so charge that passes between them may make the offsets too small.", "The joined cell has rearranged, moving an atom of O in GeO₂ by 3.0 Å, and another search could end elsewhere.", "Alone, the slab of GeO₂ has rearranged, moving an atom of Ge by 1.6 Å. Its bare levels are that slab's, and the work is measured against it.", "The pairs of endings don't all have the same shares of the elements at their interfaces. Between those that differ, the true order depends on the elements' chemical potentials, which the ranking leaves out.", "The comparison with measurements ranked the pairs of endings by their works of separation less the learned potential's costs of cutting their faces, and wasn't repeated with this ranking.", "The comparison with measurements had no search of the whole zone, and took every spin–orbit shift from r²SCAN, so it doesn't test how the edges of Cu₂CdSnTe₄ are found here."], "why_null": "Values of other_endings that aren't known to be sound are left out."}, "run_times": ["structure search with the learned potential PET-MAD and D3 (199 atoms): 1,080 s on 16 vCPUs (AMD EPYC).", "r²SCAN+rVV10 potentials and edges of a bulk crystal in our DFT code, 2 runs (8 to 9 atoms): 4 to 8 s each on 16 vCPUs (AMD EPYC).", "HSE06 band edges of a bulk crystal in our DFT code, 2 runs (8 to 9 atoms): 9 to 22 s each on 16 vCPUs (AMD EPYC, Intel Xeon).", "r²SCAN+rVV10 relaxation of a slab in our DFT code, 7 runs (64 to 199 atoms): 129 to 1,203 s each on 16 vCPUs (Intel Xeon).", "r²SCAN+rVV10 single point of a slab in our DFT code, 7 runs (64 to 199 atoms): 58 to 542 s each on 16 vCPUs (Intel Xeon).", "r²SCAN+rVV10 single points of two or three slabs that differ in their far faces, for the ranking, in our DFT code (45 to 54 atoms): 182 s on 16 vCPUs (Intel Xeon).", "HSE06 band edges of GeO₂, at listed points and over the zone, in our DFT code (9 atoms): 12 s on 16 vCPUs (Intel Xeon).", "HSE06 band edges of Cu₂CdSnTe₄, at listed points and over the zone, in our DFT code (8 atoms): 31 s on 16 vCPUs (AMD EPYC).", "HSE06 band edges of Cu₂CdSnTe₄ over the zone, without and with spin–orbit coupling, each started from r²SCAN, in our DFT code (8 atoms): 123 s on 16 vCPUs (Intel Xeon)."]}